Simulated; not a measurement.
{"formula": "LaAuZn2Ge", "space_group": "I4mm", "property": "plasma frequency and Fermi velocity", "method": {"name": "r²SCAN", "program": "The DFT code and BoltzTraP2 26.3.1", "known_error": "In our tests on 28 metals, its plasma frequencies missed the measured ones by 13% in the median and were mostly too high, most of all in the magnets Fe and FeSn, at 1.7 and 2.6 times the measured."}, "notes": ["BoltzTraP2 interpolated the bands from 187 irreducible k-points. The sums over the Fermi surface are at 300 K, without spin–orbit coupling. The plasma frequency is Drude's, unscreened. All electrons are taken to have one mean free path λ, which isn't calculated. Correlations that make electrons heavier are left out."], "structure": {"cell": {"a": 4.264, "c": 11.091}, "sites": [["La", "2a", 0, 0, 0], ["Au", "2a", 0, 0, 0.3712], ["Zn", "4b", 0, 0.5, 0.2389], ["Ge", "2a", 0, 0, 0.6027]], "relaxed_in": "r²SCAN", "starting_structure": "a guess, made by putting other elements into another crystal's structure, and relaxing or resizing it with learned potentials"}, "values": {"plasma_frequency_eV": 4.7, "rms_fermi_velocity_1e5_m_per_s": 6.49, "resistivity_times_mean_free_path_1e-16_ohm_m2": 15.3, "lowest_plasma_frequency_eV": 4.46, "highest_plasma_frequency_eV": 4.82, "resistivity_times_mean_free_path_along_best_axis_1e-16_ohm_m2": 14.1, "resistivity_times_mean_free_path_along_worst_axis_1e-16_ohm_m2": 18.3}, "ground_state": {"method": "r²SCAN", "program": "dft", "energy_above_hull_meV_per_atom": 0, "magnetic_order": "none"}, "notes_on_the_results": {"notes": ["The plasma frequency is 4.82 eV in the ab plane and 4.46 along c, with a root mean square of 4.70. On their own k-mesh, these sums have 0.41 states per eV and atom at the Fermi level.", "The resistivity times λ is 14.1 × 10⁻¹⁶ Ω m² in the ab plane and 18.3 along c, with a harmonic mean of 15.3."]}, "run_times": {"this_property": ["r²SCAN single point with band energies, 3 runs (5 atoms, 512 k-points): from 18 s (bands at 89 k-points) to 29 s (bands at 320 k-points) on 4 vCPUs (AMD EPYC), summing to 74 s.", "BoltzTraP2, band interpolation and Boltzmann transport, 2 runs (5 atoms, 3 bands): 8 s (89 irreducible k-points) and 8 s (187 irreducible k-points) on 4 vCPUs (Intel Xeon).", "Together these used 6.0 vCPU-minutes."]}}